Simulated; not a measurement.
{"series": "Adsorption of Mo(CO)6 on TiN(111), beyond DFT", "what_changes": "how the surface is ended", "about": "These values are gathered from the members' own records, and the series may have further members that aren't given here. A pair of members is compared in the methods that have both. The methods disagree on it if two put it in opposite orders, each by more than any stated margin, and it's otherwise too close to tell if one is within that margin. Signs are counted likewise. A percentage is null where the mean size is within the margin. Agreement between methods doesn't show that they're right.", "quantities": [{"quantity": "adsorption energy, in eV", "methods_and_checks": ["Plane-wave PAW DFT, with one adsorbate in a periodic slab's cell. A learned potential proposed the poses, r²SCAN+rVV10 relaxed the best, and the other functionals took its lowest structure, which they relaxed again on metals and left as it was elsewhere, so another form may be lower in them. Each value is for the lowest structure found in which the adsorbate stays whole, counted from the clean slab and the free adsorbate, and is negative for binding. A member that reacted in every start, or in effect in its lowest structure, is missing. Reactions weren't searched for and no barrier was calculated, so a member with no remark on a lower product may be only metastable too. Members can also differ in their cell, as each one's coverage shows, and unlike surfaces in their slab's thickness and in how fully they're ended. The methods beyond DFT are single points on r²SCAN+rVV10's structures. The RPA takes the whole slab and PBEsol's orbitals, and rSE adds renormalised single excitations. A CCSD(T)-corrected value is RPA+rSE's on the slab, or failing that r²SCAN+rVV10's, plus CCSD(T)'s difference from it on a capped cluster."], "members": [{"member": "TiN(111), with a full layer of NH in the places of the next N", "note": "1.1 per nm²; no bond to the surface; in r²SCAN+rVV10 its class is unchecked against measurements; in RPA its class is unchecked against measurements", "RPA": -0.26, "r²SCAN+rVV10": -0.45, "rev-vdW-DF2": -0.37, "vdW-DF2": -0.42}, {"member": "TiN(111), with a full layer of O in the places of the next N", "note": "1.1 per nm²; no bond to the surface; in r²SCAN+rVV10 its class is unchecked against measurements; in RPA its class is unchecked against measurements", "RPA": -0.42, "r²SCAN+rVV10": -0.47, "rev-vdW-DF2": -0.35, "vdW-DF2": -0.42}, {"member": "TiN(111), with a full layer of O in the places of the next N, and H on one O in three", "note": "1.1 per nm²; hydrogen-bonded; in r²SCAN+rVV10 its class is unchecked against measurements; in RPA its class is unchecked against measurements", "RPA": -0.41, "r²SCAN+rVV10": -0.52, "rev-vdW-DF2": -0.45, "vdW-DF2": -0.5}], "agreement": {"margin": 0.05, "all methods": {"on_each_member's_sign": {"agree": 3, "disagree": 0}, "on_each_pair's_order": {"agree": 1, "disagree": 0, "too_close_to_tell": 2}}, "r²SCAN+rVV10 against RPA": {"on_each_member's_sign": {"agree": 3, "disagree": 0}, "on_each_pair's_order": {"agree": 1, "disagree": 0, "too_close_to_tell": 2}, "mean_difference": -0.117, "mean_absolute_difference_as_percent_of_the_mean_size": 32.1, "mean_absolute_difference_in_changes_between_members_as_percent_of_their_mean_size": 87.5}, "rev-vdW-DF2 against RPA": {"on_each_member's_sign": {"agree": 3, "disagree": 0}, "on_each_pair's_order": {"agree": 1, "disagree": 0, "too_close_to_tell": 2}, "mean_difference": -0.0267, "mean_absolute_difference_as_percent_of_the_mean_size": 20.2, "mean_absolute_difference_in_changes_between_members_as_percent_of_their_mean_size": 112.5}, "vdW-DF2 against RPA": {"on_each_member's_sign": {"agree": 3, "disagree": 0}, "on_each_pair's_order": {"agree": 1, "disagree": 0, "too_close_to_tell": 2}, "mean_difference": -0.0833, "mean_absolute_difference_as_percent_of_the_mean_size": 22.9, "mean_absolute_difference_in_changes_between_members_as_percent_of_their_mean_size": 100.0}}}]}